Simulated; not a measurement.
{"material": "R-3m TlBiS₂(0001) on Fm-3m PbTe(111)", "family": "junctions of semiconductors and insulators", "design": {"substrate": "PbTe", "film": "TlBiS2", "fit": 1}, "method": "One abrupt interface between two stoichiometric slabs in vacuum, at 0 K, with the film strained to the substrate. Indices are on the axes of each space group's standard setting. Each crystal was relaxed beforehand in r²SCAN+rVV10 in VASP. The learned potential PET-MAD ranked its faces and endings, and with D3 chose the arrangement, and but for magnetic metals and some other magnets set the film's thinning and inner displacements and each slab's far face, which DFT holds as they are. r²SCAN+rVV10 in our DFT code (PAW, 480 eV, dipole correction) relaxed up to 6 Å on each side of the interface, and the same atoms of each slab alone, for up to three pairs of endings. The values are those of the pair with the highest work of separation less the cost of its two cuts, which is the potential's less what the bare slabs gain in DFT. Band edges are those of the unstrained bulk crystals in HSE06, plus any spin–orbit shift, lined up by the atoms' potentials in each slab's middle, and followed to the interface along any field there. The spin–orbit shifts of PbTe and TlBiS₂ are HSE06's own, on that build. They're how far the whole zone's edges move, against the mean potential, when the coupling is turned on.", "check_against_measurements": {"summary": "The valence offsets were compared with published measurements on 103 pairs, whatever face was measured, and the conduction offsets on 40, many of them derived from measured gaps. They were 0.91 and 0.93 eV off (root mean square). Half of the valence offsets were within 0.38 eV, but 19 missed by over 1 eV, and the worst by 3.9 eV. Sorted afterwards, those with a face that is said to be made neutral by a partly filled plane, or with a warning of a field, did no better than predicting no change, and those with a gap of over 6 eV were about 1.2 eV off. The work and the dipole are unchecked. About a fifth of the library was added after this comparison: most of its magnets, ordered alloys and semimetals, every crystal of over 24 atoms, and those with Pr, Nd or a noble gas.", "properties": {"valence offset": {"bar": "missed, with a mean error in a change of 0.92 eV, against a bar of 0.35 and 1.76 for predicting no change", "least_change_taken_as_resolved": "0.95 eV"}, "conduction offset": {"bar": "missed, with a mean error in a change of 0.70 eV, against a bar of 0.35 and 1.42 for predicting no change", "least_change_taken_as_resolved": "0.95 eV"}}}, "known_limit": "Our DFT code often warns that a k-mesh, which is shifted off Γ, lacks the crystal's symmetry. For 107 bulk crystals with that warning, the HSE06 gaps were within 0.1 eV of VASP's. Its effect on the slabs is untested.", "warnings": ["Nothing tests how far the two crystals would react in time, or whether this interface could be grown. Other faces, endings or oxygen contents can give very different values."], "caution": "Some of these results are doubtful; see the notes after them.", "substrate": {"formula": "PbTe", "space_group": "Fm-3m", "lattice_lengths_A": [6.508, 6.508, 6.508], "face": "(111)", "cells_in_the_ending": 2, "outer_planes_before_relaxing": "Pb, Te₂ at 1.9 Å", "on_the_relaxed_bare_face": "each element's outermost atom lies at a depth of 0.0 Å for Pb and 1.4 Å for Te", "hse06_gap_eV": 0.2, "r2scan_rvv10_gap_without_spin_orbit_coupling_eV": 1.03, "spin_orbit_coupling_included": true, "bare_ionisation_energy_eV": 4.28, "bare_electron_affinity_eV": 4.08}, "film": {"formula": "TlBiS2", "space_group": "R-3m", "lattice_lengths_A": [4.101, 4.101, 22.053], "face": "(0001)", "cells_in_the_ending": 2, "outer_planes_before_relaxing": "Tl, S₂ at 2.1 Å", "on_the_relaxed_bare_face": "each element's outermost atom lies at a depth of 0.0 Å for Tl, 1.8 Å for S and 3.4 Å for Bi", "note": "The lattice lengths are the unstrained crystal's, and the bare levels the strained film's.", "hse06_gap_eV": 0.23, "r2scan_rvv10_gap_without_spin_orbit_coupling_eV": 0.58, "spin_orbit_coupling_included": true, "bare_ionisation_energy_eV": 4.27, "bare_electron_affinity_eV": 4.04}, "fit": "8 cells of TlBiS₂(0001) on 6 of PbTe(111), with [1-210] along [1-21], in 110.0 Å² and 168 atoms; the film is strained by −2.8% and −2.8% in the plane and +3.0% along its normal", "values": {"valence_offset_eV": -0.12, "conduction_offset_eV": -0.08, "work_of_separation_J_per_m2": 0.52, "shortest_distance_across_A": 2.88, "interface_dipole_eV": -0.13, "alignment": "between types I and II, as the two conduction edges are nearly level"}, "standard_errors": {}, "definitions": {"valence_offset_eV": "The film's valence edge less the substrate's.", "conduction_offset_eV": "The film's conduction edge less the substrate's.", "work_of_separation_J_per_m2": "The energy to part the interface into two relaxed slabs, with the film still strained.", "shortest_distance_across_A": "The shortest distance between an atom of the substrate and one of the film.", "interface_dipole_eV": "How far joining raises the film's levels against the substrate's, from where a common vacuum level puts them."}, "search": ["the learned potential PET-MAD, with D3's dispersion, relaxed 32 placings, and has a work of separation of 0.55 J/m² for this one", "PbTe(111) is made neutral by a partly filled outer plane, and ends, before relaxing and in 2 cells of its face, in Pb, Te₂ at 1.9 Å", "TlBiS₂(0001) is made neutral by a partly filled outer plane, and ends, before relaxing and in 2 cells of its face, in Tl, S₂ at 2.1 Å"], "other_endings": [], "bonding": "shortest distance across 2.88 Å (S–Pb, the film's atom first); contacts within 1.17 times their covalent radii and 0.7 Å of both atoms' shortest: S–Pb 1.8 per nm² at 2.88–2.93 Å, Tl–Te 4.5 per nm² at 3.18–3.28 Å, Tl–Pb 0.9 per nm² at 3.39 Å", "structure": {"cell_A": [[0.0, 7.97, 0.0], [-13.805, 0.0, 0.0], [0.0, 0.0, 60.48]], "symbols": "Pb Te Te Pb Pb Te Te Pb Pb Te Te Pb Pb Te Te Pb Pb Te Te Pb Pb Te Te Pb Pb Te Te Pb Pb Te Te Pb Pb Te Te Pb Pb Te Te Pb Pb Te Te Pb Pb Te Te Pb Pb Te Te Pb Pb Te Te Pb Pb Te Te Pb Pb Te Te Pb Pb Te Te Pb Pb Te Te Pb Tl S S Bi Bi S S Tl Tl S S Bi Bi S S Tl Tl S S Bi Bi S S Tl Tl S S Bi Bi S S Tl Tl S S Bi Bi S S Tl Tl S S Bi Bi S S Tl Tl S S Bi Bi S S Tl Tl S S Bi Bi S S Tl Tl S S Bi Bi S S Tl Tl S S Bi Bi S S Tl Tl S S Bi Bi S S Tl Tl S S Bi Bi S S Tl", "substrate_atoms": 72, "positions_from_the_learned_potential_A": [[-9.19, 0.08, 7.76], [-6.9, 6.65, 9.23], [-9.21, 2.64, 9.25], [-6.9, 1.4, 11.0], [-4.59, 5.35, 11.33], [-9.2, 0.0, 13.06], [-6.9, 3.99, 13.06], [-9.2, 2.66, 14.94], [-6.9, 6.64, 14.94], [-6.9, 1.33, 16.82], [-4.6, 5.31, 16.82], [-6.9, 3.99, 18.7], [-9.2, 7.97, 18.7], [-9.2, 2.66, 20.57], [-6.9, 6.64, 20.57], [-9.2, 5.31, 22.45], [-6.9, 1.33, 22.45], [-6.92, 4.03, 24.3], [-9.2, 7.93, 24.32], [-6.86, 6.56, 26.22], [-9.28, 2.64, 26.23], [-9.29, 5.27, 27.98], [-6.9, 1.47, 28.03], [-6.93, 4.07, 29.69], [-4.59, 0.08, 7.76], [-2.29, 6.65, 9.23], [-4.61, 2.64, 9.25], [-2.3, 1.4, 11.0], [-13.8, 5.35, 11.33], [-4.6, 0.0, 13.06], [-2.3, 3.99, 13.06], [-4.6, 2.66, 14.94], [-2.3, 6.64, 14.94], [-2.3, 1.33, 16.82], [-0.0, 5.31, 16.82], [-2.3, 3.99, 18.7], [-4.6, 7.97, 18.7], [-4.6, 2.66, 20.57], [-2.3, 6.64, 20.57], [-4.6, 5.31, 22.45], [-2.3, 1.33, 22.45], [-2.28, 4.01, 24.27], [-4.6, 0.0, 24.32], [-2.23, 6.64, 26.24], [-4.53, 2.69, 26.23], [-4.52, 5.27, 28.21], [-2.27, 1.41, 27.95], [-1.96, 3.58, 30.38], [-13.79, 0.08, 7.76], [-11.5, 6.65, 9.23], [-0.01, 2.64, 9.25], [-11.5, 1.4, 11.0], [-9.2, 5.35, 11.33], [0.0, 0.0, 13.06], [-11.5, 3.99, 13.06], [0.0, 2.66, 14.94], [-11.5, 6.64, 14.94], [-11.5, 1.33, 16.82], [-9.2, 5.31, 16.82], [-11.5, 3.99, 18.7], [0.0, 0.0, 18.7], [0.0, 2.66, 20.57], [-11.5, 6.64, 20.57], [0.0, 5.31, 22.45], [-11.5, 1.33, 22.45], [-11.5, 4.0, 24.26], [-0.03, 7.95, 24.29], [-11.54, 6.6, 26.15], [-13.78, 2.66, 26.27], [-0.02, 5.22, 28.09], [-11.52, 1.31, 28.07], [-11.21, 3.41, 30.36], [-5.26, 1.52, 52.72], [-4.16, 7.57, 50.82], [-7.57, 1.53, 50.86], [-6.44, 3.55, 49.2], [-6.44, 7.53, 49.23], [-5.32, 1.61, 47.58], [-5.27, 5.51, 47.61], [-7.59, 1.57, 45.43], [-4.14, 7.55, 45.43], [-6.44, 7.54, 43.27], [-6.44, 3.56, 43.27], [-5.29, 5.55, 41.65], [-5.29, 1.57, 41.65], [-7.59, 1.57, 40.03], [-4.14, 7.55, 40.03], [-6.44, 3.56, 37.86], [-6.44, 7.55, 37.86], [-5.35, 1.52, 35.6], [-8.8, 3.53, 35.61], [-4.18, 7.52, 34.03], [-7.59, 1.54, 33.95], [-6.36, 3.5, 32.44], [-6.49, 7.49, 32.39], [-4.73, 0.13, 29.99], [-8.71, 7.49, 52.72], [-7.61, 5.58, 50.82], [-11.03, 7.51, 50.86], [-9.89, 1.56, 49.2], [-9.89, 5.54, 49.23], [-8.77, 7.58, 47.58], [-8.72, 3.52, 47.61], [-11.04, 7.55, 45.43], [-7.59, 5.55, 45.43], [-9.89, 5.55, 43.27], [-9.89, 1.57, 43.27], [-8.74, 3.56, 41.65], [-8.74, 7.55, 41.65], [-11.04, 7.55, 40.03], [-7.59, 5.55, 40.03], [-9.89, 1.57, 37.86], [-9.89, 5.55, 37.86], [-8.74, 7.52, 35.62], [-12.19, 1.55, 35.65], [-7.61, 5.53, 33.96], [-11.03, 7.55, 34.05], [-9.99, 1.69, 32.29], [-9.88, 5.5, 32.41], [-8.69, 7.8, 30.27], [-12.16, 5.5, 52.72], [-11.06, 3.58, 50.82], [-0.67, 5.52, 50.86], [-13.34, 7.54, 49.2], [-13.34, 3.54, 49.23], [-12.22, 5.59, 47.58], [-12.17, 1.53, 47.61], [-0.69, 5.55, 45.43], [-11.04, 3.56, 45.43], [-13.34, 3.56, 43.27], [-13.34, 7.54, 43.27], [-12.19, 1.57, 41.65], [-12.19, 5.55, 41.65], [-0.69, 5.55, 40.03], [-11.04, 3.56, 40.03], [-13.34, 7.55, 37.86], [-13.34, 3.56, 37.86], [-12.18, 5.62, 35.64], [-1.84, 7.55, 35.56], [-11.01, 3.57, 34.12], [-0.7, 5.57, 34.0], [-13.35, 7.58, 32.47], [-13.45, 3.55, 32.13], [-11.76, 6.78, 30.11], [-1.8, 3.51, 52.72], [-0.71, 1.59, 50.82], [-4.12, 3.53, 50.86], [-2.99, 5.55, 49.2], [-2.98, 1.55, 49.23], [-1.86, 3.6, 47.58], [-1.82, 7.51, 47.61], [-4.14, 3.56, 45.43], [-0.69, 1.57, 45.43], [-2.99, 1.57, 43.27], [-2.99, 5.55, 43.27], [-1.84, 7.55, 41.65], [-1.84, 3.56, 41.65], [-4.14, 3.56, 40.03], [-0.69, 1.57, 40.03], [-2.99, 5.55, 37.86], [-2.99, 1.57, 37.86], [-1.82, 3.58, 35.67], [-5.26, 5.58, 35.61], [-0.69, 1.6, 33.98], [-4.12, 3.54, 34.04], [-3.01, 5.5, 32.41], [-2.94, 1.62, 32.32], [-1.58, 7.28, 30.35]], "relaxed_positions_A": [[-9.19, 0.08, 7.76], [-6.9, 6.65, 9.23], [-9.21, 2.64, 9.25], [-6.9, 1.4, 11.0], [-4.59, 5.35, 11.33], [-9.2, 0.0, 13.06], [-6.9, 3.99, 13.06], [-9.2, 2.66, 14.94], [-6.9, 6.64, 14.94], [-6.9, 1.33, 16.82], [-4.6, 5.31, 16.82], [-6.9, 3.99, 18.7], [-9.2, 7.97, 18.7], [-9.2, 2.66, 20.57], [-6.9, 6.64, 20.57], [-9.2, 5.31, 22.45], [-6.9, 1.33, 22.45], [-6.91, 4.02, 24.32], [-9.18, 7.93, 24.36], [-6.88, 6.58, 26.17], [-9.25, 2.65, 26.21], [-9.3, 5.28, 28.01], [-6.89, 1.45, 28.0], [-6.91, 4.06, 29.61], [-4.59, 0.08, 7.76], [-2.29, 6.65, 9.23], [-4.61, 2.64, 9.25], [-2.3, 1.4, 11.0], [-13.8, 5.35, 11.33], [-4.6, 0.0, 13.06], [-2.3, 3.99, 13.06], [-4.6, 2.66, 14.94], [-2.3, 6.64, 14.94], [-2.3, 1.33, 16.82], [0.0, 5.31, 16.82], [-2.3, 3.99, 18.7], [-4.6, 7.97, 18.7], [-4.6, 2.66, 20.57], [-2.3, 6.64, 20.57], [-4.6, 5.31, 22.45], [-2.3, 1.33, 22.45], [-2.28, 4.02, 24.3], [-4.58, -0.02, 24.37], [-2.24, 6.62, 26.19], [-4.54, 2.71, 26.21], [-4.43, 5.24, 28.25], [-2.27, 1.42, 27.93], [-2.07, 3.65, 30.17], [-13.79, 0.08, 7.76], [-11.5, 6.65, 9.23], [-0.01, 2.64, 9.25], [-11.5, 1.4, 11.0], [-9.2, 5.35, 11.33], [0.0, 0.0, 13.06], [-11.5, 3.99, 13.06], [0.0, 2.66, 14.94], [-11.5, 6.64, 14.94], [-11.5, 1.33, 16.82], [-9.2, 5.31, 16.82], [-11.5, 3.99, 18.7], [0.0, 0.0, 18.7], [0.0, 2.66, 20.57], [-11.5, 6.64, 20.57], [0.0, 5.31, 22.45], [-11.5, 1.33, 22.45], [-11.49, 4.0, 24.27], [-0.01, 7.96, 24.32], [-11.52, 6.58, 26.11], [-13.78, 2.65, 26.23], [0.05, 5.16, 28.19], [-11.52, 1.32, 28.02], [-11.34, 3.52, 30.13], [-5.3, 1.53, 52.6], [-4.2, 7.58, 50.71], [-7.62, 1.55, 50.75], [-6.48, 3.57, 49.09], [-6.48, 7.54, 49.12], [-5.36, 1.62, 47.47], [-5.31, 5.53, 47.5], [-7.63, 1.58, 45.32], [-4.18, 7.56, 45.32], [-6.48, 7.56, 43.16], [-6.48, 3.57, 43.16], [-5.33, 5.57, 41.54], [-5.33, 1.58, 41.54], [-7.64, 1.58, 39.91], [-4.18, 7.56, 39.91], [-6.48, 3.57, 37.75], [-6.48, 7.56, 37.75], [-5.39, 1.57, 35.57], [-8.83, 3.54, 35.56], [-4.21, 7.55, 33.98], [-7.64, 1.58, 33.9], [-6.43, 3.53, 32.4], [-6.52, 7.51, 32.35], [-4.72, 0.14, 29.97], [-8.75, 7.51, 52.6], [-7.65, 5.59, 50.71], [-11.07, 7.52, 50.75], [-9.94, 1.57, 49.09], [-9.93, 5.55, 49.12], [-8.81, 7.6, 47.47], [-8.76, 3.54, 47.5], [-11.08, 7.56, 45.32], [-7.63, 5.57, 45.32], [-9.93, 5.57, 43.16], [-9.93, 1.58, 43.16], [-8.78, 3.57, 41.54], [-8.78, 7.56, 41.54], [-11.09, 7.56, 39.91], [-7.64, 5.57, 39.91], [-9.93, 1.58, 37.75], [-9.93, 5.57, 37.75], [-8.77, 7.54, 35.6], [-12.23, 1.59, 35.6], [-7.64, 5.55, 33.94], [-11.07, 7.58, 34.0], [-10.01, 1.71, 32.23], [-9.9, 5.55, 32.37], [-8.65, 7.84, 30.24], [-12.2, 5.51, 52.6], [-11.1, 3.6, 50.71], [-0.71, 5.53, 50.75], [-13.39, 7.55, 49.09], [-13.38, 3.56, 49.12], [-12.26, 5.6, 47.47], [-12.22, 1.54, 47.5], [-0.73, 5.57, 45.32], [-11.08, 3.57, 45.32], [-13.39, 3.57, 43.16], [-13.39, 7.56, 43.16], [-12.24, 1.58, 41.54], [-12.24, 5.57, 41.54], [-0.73, 5.57, 39.91], [-11.09, 3.58, 39.91], [-13.39, 7.56, 37.75], [-13.39, 3.57, 37.75], [-12.24, 5.63, 35.57], [-1.89, 7.58, 35.53], [-11.06, 3.6, 33.98], [-0.76, 5.58, 33.94], [-13.38, 7.6, 32.43], [-13.46, 3.59, 32.15], [-11.74, 6.89, 30.1], [-1.85, 3.52, 52.6], [-0.75, 1.6, 50.71], [-4.17, 3.54, 50.75], [-3.03, 5.56, 49.09], [-3.03, 1.56, 49.12], [-1.91, 3.61, 47.47], [-1.86, 7.52, 47.5], [-4.18, 3.57, 45.32], [-0.73, 1.58, 45.32], [-3.03, 1.58, 43.16], [-3.03, 5.57, 43.16], [-1.88, 7.56, 41.54], [-1.88, 3.57, 41.54], [-4.18, 3.58, 39.91], [-0.73, 1.58, 39.91], [-3.03, 5.57, 37.75], [-3.03, 1.58, 37.75], [-1.86, 3.59, 35.63], [-5.3, 5.59, 35.6], [-0.74, 1.63, 33.91], [-4.16, 3.57, 33.96], [-3.08, 5.55, 32.35], [-3.01, 1.63, 32.29], [-1.58, 7.3, 30.31]], "largest_force_eV_per_A": 0.07}, "notes_on_the_results": {"warnings": ["PbTe's bare levels, and so the dipole, are those of its partly filled plane, and may be far from a real surface's. So may the line-up, where the crystals hardly bond.", "Spin–orbit coupling may close or invert PbTe's gap, so its edges may be out by a few tenths of an eV.", "TlBiS₂'s bare levels, and so the dipole, are those of its partly filled plane, and may be far from a real surface's. So may the line-up, where the crystals hardly bond.", "Spin–orbit coupling may close or invert TlBiS₂'s gap, so its edges may be out by a few tenths of an eV.", "The joined cell has rearranged, moving an atom of Tl in TlBiS₂ by 3.7 Å, and another search could end elsewhere.", "Alone, the slab of TlBiS₂ has rearranged, moving an atom of Tl by 4.0 Å, much as in the joined cell. Its bare levels are that slab's, and the work is measured against it.", "The comparison with measurements had no search of the whole zone, and took every spin–orbit shift from r²SCAN, so it doesn't test how the edges of PbTe and TlBiS₂ are found here."]}, "run_times": ["structure search with the learned potential PET-MAD and D3 (168 atoms): 434 s on 16 vCPUs (AMD EPYC).", "r²SCAN+rVV10 potentials and edges of a bulk crystal in our DFT code, 2 runs (2 to 4 atoms): 7 to 8 s each on 16 vCPUs (Intel Xeon).", "HSE06 band edges of a bulk crystal in our DFT code, 2 runs (2 to 4 atoms): 7 to 9 s each on 16 vCPUs (AMD EPYC, Intel Xeon).", "r²SCAN+rVV10 relaxation of a slab in our DFT code, 3 runs (72 to 168 atoms): 118 to 1,665 s each on 16 vCPUs (Intel Xeon).", "r²SCAN+rVV10 single point of a slab in our DFT code (168 atoms): 301 s on 60 vCPUs (Intel Xeon).", "r²SCAN+rVV10 single point of a slab in our DFT code, 2 runs (72 to 96 atoms): 132 to 165 s each on 16 vCPUs (Intel Xeon).", "HSE06 band edges of PbTe, at listed points and over the zone, in our DFT code (2 atoms): 8 s on 16 vCPUs (AMD EPYC).", "HSE06 band edges of PbTe over the zone, without and with spin–orbit coupling, each started from r²SCAN, in our DFT code (2 atoms): 23 s on 16 vCPUs (Intel Xeon).", "HSE06 band edges of TlBiS₂, at listed points and over the zone, in our DFT code (4 atoms): 13 s on 16 vCPUs (AMD EPYC).", "HSE06 band edges of TlBiS₂ over the zone, without and with spin–orbit coupling, each started from r²SCAN, in our DFT code (4 atoms): 46 s on 16 vCPUs (Intel Xeon)."]}